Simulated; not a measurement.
{"formula": "RbLiZnPo2", "space_group": "I-4m2", "property": "band gap", "method": {"name": "HSE06, without phonons or spin–orbit coupling, but for the values that name the coupling", "program": "dft", "known_error": "We have no test against measurement on compounds of Po or At, and in our tests on 56 of Tl, Pb or Bi, HSE06 without spin–orbit coupling missed the measured gap by 0.5 eV on average, and was usually too wide."}, "notes": ["HSE06's band edges were sought on its k-mesh, at points where the ground state's bands lie at or near their edges, and where its own levels pointed to a narrower gap. So a place that symmetry doesn't fix is usually taken from those bands, and is only rough.", "The change that spin–orbit coupling makes to the gap is from HSE06 made self-consistent with it.", "The gap with the coupling is the one to compare with measurement.", "In our tests on 16 gaps under 4 eV, HSE06 with the coupling was 0.2 eV narrower than measured on average, and it can be 1 eV narrower in an ionic crystal.", "Coordinates of k are in the reciprocal axes of the conventional cell.", "The remaining notes are on the crystal's structure and ground state.", "Nearly all the compounds of Po from which the hull is built are copies of like elements' compounds, so a missing competing phase is likelier than usual.", "The ground state's two gaps alone don't show whether spin–orbit coupling has inverted the bands."], "values": {"band_gap_eV": 1.42, "gap_type": "indirect, but nearly direct", "valence_top_at": "near k = (0.07, 0.07, 0)", "conduction_bottom_at": "Γ", "least_direct_gap_eV": 1.44, "least_direct_gap_at": "Γ", "band_gap_with_spin_orbit_eV": 0.66, "gap_type_with_spin_orbit": "direct, or nearly so", "least_direct_gap_with_spin_orbit_eV": 0.66}, "structure": {"cell": {"a": 4.518, "c": 15.294}, "sites": [["Rb", "2a", 0, 0, 0], ["Li", "2c", 0, 0.5, 0.25], ["Zn", "2d", 0, 0.5, 0.75], ["Po", "4e", 0, 0, 0.3592]], "relaxed_in": "r²SCAN+rVV10", "starting_structure": "a guess, made by putting other elements into another crystal's structure, with its cell estimated from like compounds, by learned potentials and a fit to DFT's volumes"}, "ground_state": {"method": "r²SCAN+rVV10", "program": "dft", "energy_above_hull_meV_per_atom": 0, "band_gap_eV": 1.15, "band_gap_with_spin_orbit_eV": 0.48, "magnetic_order": "none"}, "notes_on_the_results": {"notes": ["At their nearest, the two edges' k-points lie 0.13 Å⁻¹ apart."]}, "run_times": {"this_property": ["HSE06 single point with band energies (5 atoms, 147 k-points, bands at 4 k-points): 34 s on 16 vCPUs (Intel Xeon).", "HSE06+SOC single point with band energies (5 atoms, 147 k-points, bands at 1 k-point): 6.2 min on 16 vCPUs (Intel Xeon).", "Together these used 1.8 vCPU-hours."]}}